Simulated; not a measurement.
{"series": "added HCl, on bare bixbyite In₂O₃(111)", "what_changes": "the coverage", "about": "These values are gathered from the members' own records, and the series may have further members that aren't given here. A pair of members is compared in the methods that have both. The methods disagree on it if two put it in opposite orders, each by more than any stated margin, and it's otherwise too close to tell if one is within that margin. Signs are counted likewise. A percentage is null where the mean size is within the margin. Agreement between methods doesn't show that they're right.", "quantities": [{"quantity": "the mean energy of HCl(g) → HCl(surface, split or whole), in eV", "methods_and_checks": ["r²SCAN+rVV10, on the lowest structures that a search on learned potentials and DFT's relaxations found. A mean or a change counts from the starting surface. RPBE, rev-vdW-DF2 and HSE06 are single points on the r²SCAN+rVV10 structures and lattice, and of those only rev-vdW-DF2 has dispersion. The cell keeps the untreated lattice, so a modified layer can be strained. Energies have no zero-point, thermal or spin–orbit terms, and none is a barrier. These values haven't been checked against measurements."], "members": [{"member": "0.6 per nm², or 1 for each (1×1) cell of the unreconstructed face", "note": "The added atoms lie on the surface, and break none of its back bonds. Still whole: 0 of the 1 HCl.", "r²SCAN+rVV10": -2.81, "RPBE": -1.89, "rev-vdW-DF2": -2.43, "HSE06": -2.45}, {"member": "1.7 per nm², or 3 for each (1×1) cell of the unreconstructed face", "note": "The added atoms lie on the surface, and break none of its back bonds. Still whole: 0 of the 3 HCl.", "r²SCAN+rVV10": -2.67, "RPBE": -1.79, "rev-vdW-DF2": -2.31, "HSE06": -2.33}, {"member": "3.4 per nm², or 6 for each (1×1) cell of the unreconstructed face", "note": "The added atoms lie on the surface, and break none of its back bonds. Still whole: 0 of the 6 HCl.", "r²SCAN+rVV10": -2.1, "RPBE": -1.24, "rev-vdW-DF2": -1.78, "HSE06": -1.77}, {"member": "5.1 per nm², or 9 for each (1×1) cell of the unreconstructed face", "note": "Back bonds broken in the cell: 5. Added atoms that lie beneath a neighbour, other than H on N, O or a halogen: 0. Still whole: 0 of the 9 HCl. New bonds among the surface's own atoms: 3 In–O.", "r²SCAN+rVV10": -1.85, "RPBE": -0.96, "rev-vdW-DF2": -1.55, "HSE06": -1.5}, {"member": "6.8 per nm², or 12 for each (1×1) cell of the unreconstructed face", "note": "Back bonds broken in the cell: 10. Added atoms that lie beneath a neighbour, other than H on N, O or a halogen: 1. Atoms other than H, N, O, S and halogens that lie over 1.2 Å from the starting places that they best match: 2 In (up to 5.8 Å; 2 lifted by over 1.5 Å, and at most 3.7). Still whole: 0 of the 12 HCl. New bonds among the surface's own atoms: 2 In–O.", "r²SCAN+rVV10": -1.66, "RPBE": -1.04, "rev-vdW-DF2": -1.45, "HSE06": -1.44}, {"member": "10.1 per nm², or 18 for each (1×1) cell of the unreconstructed face", "note": "Back bonds broken in the cell: 15. Added atoms that lie beneath a neighbour, other than H on N, O or a halogen: 3. Atoms other than H, N, O, S and halogens that lie over 1.2 Å from the starting places that they best match: 3 In (up to 4.9 Å; 3 lifted by over 1.5 Å, and at most 4.0). Still whole: 0 of the 18 HCl. Formed, and still on the surface: 1 H₃O⁺.", "r²SCAN+rVV10": -1.38, "RPBE": -0.81, "rev-vdW-DF2": -1.21, "HSE06": -1.18}], "agreement": {"margin": 0.03, "all methods": {"on_each_member's_sign": {"agree": 6, "disagree": 0}, "on_each_pair's_order": {"agree": 14, "disagree": 1}}, "RPBE against r²SCAN+rVV10": {"on_each_member's_sign": {"agree": 6, "disagree": 0}, "on_each_pair's_order": {"agree": 14, "disagree": 1}, "mean_difference": 0.79, "mean_absolute_difference_as_percent_of_the_mean_size": 38.0, "mean_absolute_difference_in_changes_between_members_as_percent_of_their_mean_size": 24.7}, "rev-vdW-DF2 against r²SCAN+rVV10": {"on_each_member's_sign": {"agree": 6, "disagree": 0}, "on_each_pair's_order": {"agree": 15, "disagree": 0}, "mean_difference": 0.29, "mean_absolute_difference_as_percent_of_the_mean_size": 14.0, "mean_absolute_difference_in_changes_between_members_as_percent_of_their_mean_size": 14.6}, "HSE06 against r²SCAN+rVV10": {"on_each_member's_sign": {"agree": 6, "disagree": 0}, "on_each_pair's_order": {"agree": 15, "disagree": 0}, "mean_difference": 0.3, "mean_absolute_difference_as_percent_of_the_mean_size": 14.4, "mean_absolute_difference_in_changes_between_members_as_percent_of_their_mean_size": 11.5}}}, {"quantity": "the rise of the vacuum level over the slab's inside, in eV", "methods_and_checks": [{"for": ["0.6 per nm², or 1 for each (1×1) cell of the unreconstructed face", "1.7 per nm², or 3 for each (1×1) cell of the unreconstructed face", "3.4 per nm², or 6 for each (1×1) cell of the unreconstructed face"], "about": "r²SCAN+rVV10, on the lowest structures that a search on learned potentials and DFT's relaxations found. A mean or a change counts from the starting surface. RPBE, rev-vdW-DF2 and HSE06 are single points on the r²SCAN+rVV10 structures and lattice, and of those only rev-vdW-DF2 has dispersion. The cell keeps the untreated lattice, so a modified layer can be strained. Energies have no zero-point, thermal or spin–orbit terms, and none is a barrier. These values haven't been checked against measurements."}, {"for": ["5.1 per nm², or 9 for each (1×1) cell of the unreconstructed face", "6.8 per nm², or 12 for each (1×1) cell of the unreconstructed face", "10.1 per nm², or 18 for each (1×1) cell of the unreconstructed face"], "about": "r²SCAN+rVV10, on the lowest structures that a search on learned potentials and DFT's relaxations found. A mean or a change counts from the starting surface. RPBE, rev-vdW-DF2 and HSE06 are single points on the r²SCAN+rVV10 structures and lattice, and of those only rev-vdW-DF2 has dispersion. The cell keeps the untreated lattice, so a modified layer can be strained. Energies have no zero-point, thermal or spin–orbit terms, and none is a barrier. These values haven't been checked against measurements. A rebuilt layer's shift of levels depends on the structure that its search ended in, which all the methods share. In 76 such layers a second search moved it by a mean 22% (0.24 eV) in r²SCAN+rVV10, and by up to 2 eV, with a change of sign. It moved 78 plain overlayers' shifts by a mean 4%, and seven of those by 0.05 to 0.5 eV."}], "members": [{"member": "0.6 per nm², or 1 for each (1×1) cell of the unreconstructed face", "r²SCAN+rVV10": -0.03, "RPBE": -0.01, "rev-vdW-DF2": -0.04, "HSE06": -0.02}, {"member": "1.7 per nm², or 3 for each (1×1) cell of the unreconstructed face", "r²SCAN+rVV10": -0.05, "RPBE": 0.0, "rev-vdW-DF2": -0.07, "HSE06": -0.01}, {"member": "3.4 per nm², or 6 for each (1×1) cell of the unreconstructed face", "r²SCAN+rVV10": 0.54, "RPBE": 0.58, "rev-vdW-DF2": 0.46, "HSE06": 0.61}, {"member": "5.1 per nm², or 9 for each (1×1) cell of the unreconstructed face", "r²SCAN+rVV10": 0.55, "RPBE": 0.61, "rev-vdW-DF2": 0.47, "HSE06": 0.63}, {"member": "6.8 per nm², or 12 for each (1×1) cell of the unreconstructed face", "r²SCAN+rVV10": 1.59, "RPBE": 1.64, "rev-vdW-DF2": 1.45, "HSE06": 1.72}, {"member": "10.1 per nm², or 18 for each (1×1) cell of the unreconstructed face", "r²SCAN+rVV10": 1.94, "RPBE": 1.96, "rev-vdW-DF2": 1.75, "HSE06": 2.08}], "agreement": {"margin": 0.03, "all methods": {"on_each_member's_sign": {"agree": 4, "disagree": 0, "too_close_to_tell": 2}, "on_each_pair's_order": {"agree": 13, "disagree": 0, "too_close_to_tell": 2}}, "RPBE against r²SCAN+rVV10": {"on_each_member's_sign": {"agree": 4, "disagree": 0, "too_close_to_tell": 2}, "on_each_pair's_order": {"agree": 13, "disagree": 0, "too_close_to_tell": 2}, "mean_difference": 0.04, "mean_absolute_difference_as_percent_of_the_mean_size": 5.1, "mean_absolute_difference_in_changes_between_members_as_percent_of_their_mean_size": 2.0}, "rev-vdW-DF2 against r²SCAN+rVV10": {"on_each_member's_sign": {"agree": 5, "disagree": 0, "too_close_to_tell": 1}, "on_each_pair's_order": {"agree": 13, "disagree": 0, "too_close_to_tell": 2}, "mean_difference": -0.0867, "mean_absolute_difference_as_percent_of_the_mean_size": 11.1, "mean_absolute_difference_in_changes_between_members_as_percent_of_their_mean_size": 8.5}, "HSE06 against r²SCAN+rVV10": {"on_each_member's_sign": {"agree": 4, "disagree": 0, "too_close_to_tell": 2}, "on_each_pair's_order": {"agree": 13, "disagree": 0, "too_close_to_tell": 2}, "mean_difference": 0.0783, "mean_absolute_difference_as_percent_of_the_mean_size": 10.0, "mean_absolute_difference_in_changes_between_members_as_percent_of_their_mean_size": 6.3}}}, {"quantity": "the mean energy of HCl(g) → HCl(surface, split or whole), with the RPA, in eV", "methods_and_checks": ["r²SCAN+rVV10, as for the other mean energy. The RPA is exact exchange and the random-phase approximation's correlation on PBEsol's orbitals, in the DFT code, as single points without spin on the r²SCAN+rVV10 structures, and rSE adds renormalised single excitations. The slabs have one shifted k-point, or 2×2 where that needed a large correction, and 10 Å or more of vacuum, and the response a cutoff of 200 eV, with the DFT code's own corrections for the mesh and that cutoff. A 2×2 mesh moved three such energies by at most 2%, and six with large corrections by 1 to 22% (about 0.02 eV at most). 400 eV moved three on Si(100) by about 1%. These values haven't been checked against measurements."], "members": [{"member": "0.6 per nm², or 1 for each (1×1) cell of the unreconstructed face", "r²SCAN+rVV10": -2.81, "RPA": -2.48, "RPA+rSE": -2.49}, {"member": "1.7 per nm², or 3 for each (1×1) cell of the unreconstructed face", "r²SCAN+rVV10": -2.67, "RPA": -2.35, "RPA+rSE": -2.36}, {"member": "3.4 per nm², or 6 for each (1×1) cell of the unreconstructed face", "r²SCAN+rVV10": -2.1, "RPA": -1.79, "RPA+rSE": -1.84}, {"member": "5.1 per nm², or 9 for each (1×1) cell of the unreconstructed face", "r²SCAN+rVV10": -1.85, "RPA": -1.54, "RPA+rSE": -1.61}, {"member": "6.8 per nm², or 12 for each (1×1) cell of the unreconstructed face", "r²SCAN+rVV10": -1.66, "RPA": -1.4, "RPA+rSE": -1.42}, {"member": "10.1 per nm², or 18 for each (1×1) cell of the unreconstructed face", "r²SCAN+rVV10": -1.38, "RPA": -1.14, "RPA+rSE": -1.16}], "agreement": {"margin": 0.03, "all methods": {"on_each_member's_sign": {"agree": 6, "disagree": 0}, "on_each_pair's_order": {"agree": 15, "disagree": 0}}, "RPA against r²SCAN+rVV10": {"on_each_member's_sign": {"agree": 6, "disagree": 0}, "on_each_pair's_order": {"agree": 15, "disagree": 0}, "mean_difference": 0.295, "mean_absolute_difference_as_percent_of_the_mean_size": 14.2, "mean_absolute_difference_in_changes_between_members_as_percent_of_their_mean_size": 6.0}, "RPA+rSE against r²SCAN+rVV10": {"on_each_member's_sign": {"agree": 6, "disagree": 0}, "on_each_pair's_order": {"agree": 15, "disagree": 0}, "mean_difference": 0.265, "mean_absolute_difference_as_percent_of_the_mean_size": 12.8, "mean_absolute_difference_in_changes_between_members_as_percent_of_their_mean_size": 7.0}}}, {"quantity": "the energy to take off H₂O(g), in eV", "methods_and_checks": ["r²SCAN+rVV10. Each value is one local removal from the lowest structure that a search found, with ligands from within 5 Å. What stays behind was only relaxed, so a value is an upper bound, and can jump by several eV between members with the atom that was within reach and how well its hole heals. All the methods share those structures, so their agreement doesn't make such a jump a trend in etching. None has been checked against a measurement. RPBE, rev-vdW-DF2 and HSE06 are single points on the r²SCAN+rVV10 structures and lattice, and of those only rev-vdW-DF2 has dispersion. The cell keeps the untreated lattice, so a modified layer can be strained. Energies have no zero-point, thermal or spin–orbit terms, and none is a barrier."], "members": [{"member": "1.7 per nm², or 3 for each (1×1) cell of the unreconstructed face", "note": "Bonds cut: 3 In–O and 1 O–H. It had 1 of its 2 ligands, and took 1 from other atoms.", "r²SCAN+rVV10": 2.77, "RPBE": 1.83, "rev-vdW-DF2": 2.37, "HSE06": 2.37}, {"member": "3.4 per nm², or 6 for each (1×1) cell of the unreconstructed face", "note": "Bonds cut: 3 In–O and 1 O–H. It had 1 of its 2 ligands, and took 1 from other atoms.", "r²SCAN+rVV10": 0.97, "RPBE": 0.2, "rev-vdW-DF2": 0.72, "HSE06": 0.66}, {"member": "5.1 per nm², or 9 for each (1×1) cell of the unreconstructed face", "note": "Bonds cut: 3 In–O and 1 O–H. It had 1 of its 2 ligands, and took 1 from other atoms.", "r²SCAN+rVV10": 0.97, "RPBE": 0.47, "rev-vdW-DF2": 0.85, "HSE06": 0.72}, {"member": "6.8 per nm², or 12 for each (1×1) cell of the unreconstructed face", "note": "Bonds cut: 3 In–O and 2 O–H. It had none of its 2 ligands, and took 2 from other atoms. With the rest in its lowest known form it would be 1.18 eV in r²SCAN+rVV10.", "r²SCAN+rVV10": 1.38, "RPBE": 1.04, "rev-vdW-DF2": 1.24, "HSE06": 1.22}, {"member": "10.1 per nm², or 18 for each (1×1) cell of the unreconstructed face", "note": "Bonds cut: 1 O–H. It had 2 of its 2 ligands already. With the rest in its lowest known form it would be 0.63 eV in r²SCAN+rVV10.", "r²SCAN+rVV10": 1.27, "RPBE": 0.74, "rev-vdW-DF2": 1.16, "HSE06": 0.96}], "agreement": {"margin": 0.03, "all methods": {"on_each_member's_sign": {"agree": 5, "disagree": 0}, "on_each_pair's_order": {"agree": 9, "disagree": 0, "too_close_to_tell": 1}}, "RPBE against r²SCAN+rVV10": {"on_each_member's_sign": {"agree": 5, "disagree": 0}, "on_each_pair's_order": {"agree": 9, "disagree": 0, "too_close_to_tell": 1}, "mean_difference": -0.616, "mean_absolute_difference_as_percent_of_the_mean_size": 41.8, "mean_absolute_difference_in_changes_between_members_as_percent_of_their_mean_size": 36.7}, "rev-vdW-DF2 against r²SCAN+rVV10": {"on_each_member's_sign": {"agree": 5, "disagree": 0}, "on_each_pair's_order": {"agree": 9, "disagree": 0, "too_close_to_tell": 1}, "mean_difference": -0.204, "mean_absolute_difference_as_percent_of_the_mean_size": 13.9, "mean_absolute_difference_in_changes_between_members_as_percent_of_their_mean_size": 17.7}, "HSE06 against r²SCAN+rVV10": {"on_each_member's_sign": {"agree": 5, "disagree": 0}, "on_each_pair's_order": {"agree": 9, "disagree": 0, "too_close_to_tell": 1}, "mean_difference": -0.286, "mean_absolute_difference_as_percent_of_the_mean_size": 19.4, "mean_absolute_difference_in_changes_between_members_as_percent_of_their_mean_size": 13.5}}}, {"quantity": "the energy to take off InCl₃(g), in eV", "methods_and_checks": ["r²SCAN+rVV10. Each value is one local removal from the lowest structure that a search found, with ligands from within 5 Å. What stays behind was only relaxed, so a value is an upper bound, and can jump by several eV between members with the atom that was within reach and how well its hole heals. All the methods share those structures, so their agreement doesn't make such a jump a trend in etching. None has been checked against a measurement. RPBE, rev-vdW-DF2 and HSE06 are single points on the r²SCAN+rVV10 structures and lattice, and of those only rev-vdW-DF2 has dispersion. The cell keeps the untreated lattice, so a modified layer can be strained. Energies have no zero-point, thermal or spin–orbit terms, and none is a barrier."], "members": [{"member": "3.4 per nm², or 6 for each (1×1) cell of the unreconstructed face", "note": "Bonds cut: 5 In–O and 3 In–Cl. It had 1 of its 3 ligands, and took 2 from other atoms.", "r²SCAN+rVV10": 4.12, "RPBE": 1.33, "rev-vdW-DF2": 3.31, "HSE06": 2.71}, {"member": "5.1 per nm², or 9 for each (1×1) cell of the unreconstructed face", "note": "Bonds cut: 5 In–O and 2 In–Cl. It had 1 of its 3 ligands, and took 2 from other atoms.", "r²SCAN+rVV10": 4.5, "RPBE": 1.33, "rev-vdW-DF2": 3.64, "HSE06": 2.9}, {"member": "6.8 per nm², or 12 for each (1×1) cell of the unreconstructed face", "note": "Bonds cut: 1 In–O. It had 3 of its 3 ligands already.", "r²SCAN+rVV10": 2.17, "RPBE": 0.79, "rev-vdW-DF2": 1.85, "HSE06": 1.39}, {"member": "10.1 per nm², or 18 for each (1×1) cell of the unreconstructed face", "note": "Bonds cut: 1 In–Cl. It had 3 of its 3 ligands already.", "r²SCAN+rVV10": 1.41, "RPBE": 0.2, "rev-vdW-DF2": 1.25, "HSE06": 0.68}], "agreement": {"margin": 0.03, "all methods": {"on_each_member's_sign": {"agree": 4, "disagree": 0}, "on_each_pair's_order": {"agree": 5, "disagree": 0, "too_close_to_tell": 1}}, "RPBE against r²SCAN+rVV10": {"on_each_member's_sign": {"agree": 4, "disagree": 0}, "on_each_pair's_order": {"agree": 5, "disagree": 0, "too_close_to_tell": 1}, "mean_difference": -2.14, "mean_absolute_difference_as_percent_of_the_mean_size": 70.1, "mean_absolute_difference_in_changes_between_members_as_percent_of_their_mean_size": 65.0}, "rev-vdW-DF2 against r²SCAN+rVV10": {"on_each_member's_sign": {"agree": 4, "disagree": 0}, "on_each_pair's_order": {"agree": 6, "disagree": 0}, "mean_difference": -0.537, "mean_absolute_difference_as_percent_of_the_mean_size": 17.6, "mean_absolute_difference_in_changes_between_members_as_percent_of_their_mean_size": 23.1}, "HSE06 against r²SCAN+rVV10": {"on_each_member's_sign": {"agree": 4, "disagree": 0}, "on_each_pair's_order": {"agree": 6, "disagree": 0}, "mean_difference": -1.13, "mean_absolute_difference_as_percent_of_the_mean_size": 37.0, "mean_absolute_difference_in_changes_between_members_as_percent_of_their_mean_size": 28.9}}}]}